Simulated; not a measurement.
{"formula": "Sr2Mo2N5", "space_group": "Pmm2", "property": "Bader charges", "method": {"name": "r²SCAN, with Bader's analysis of the density", "program": "our DFT code", "known_error": "In our tests on over 100 crystals, our DFT code's and VASP's mean charges of an element differed by 0.01 e in the median, and by about 0.3 e at most, in perchlorates, where our DFT code's match a calculation with all the electrons."}, "notes": ["A Bader charge is not an oxidation state: in a salt it's usually smaller, and in an alloy it also counts how the atoms share the space.", "Our own script averages the atoms' charges, and gives any maximum of the density on a bond between two like atoms of a non-metal or metalloid to those atoms.", "Electrons between the atoms, as in an electride, count as an atom's unless the density has a maximum there."], "structure": {"cell": {"a": 3.521, "b": 7.743, "c": 5.081}, "sites": [["Sr", "1a", 0, 0, 0], ["Sr", "1b", 0, 0.5, 0.0665], ["Mo", "2h", 0.5, 0.2364, 0.5294], ["N", "1c", 0.5, 0, 0.6269], ["N", "2g", 0, 0.3038, 0.6509], ["N", "2h", 0.5, 0.2509, 0.1814]], "relaxed_in": "r²SCAN", "starting_structure": "a guess, made by putting other elements into another crystal's structure, and relaxing or resizing it with learned potentials"}, "values": {"mean_charges_e": {"Sr": 1.54, "Mo": 2.07, "N": -1.44}, "mean_basin_volumes_Å3": {"Sr": 17.0, "Mo": 12.9, "N": 15.8}}, "ground_state": {"method": "r²SCAN", "program": "our DFT code", "energy_above_hull_meV_per_atom": 0, "magnetic_order": "none"}, "run_times": {"this_property": ["Our DFT code, r²SCAN single point with Bader charges (9 atoms, 660 k-points): 32 s on 4 vCPUs (AMD EPYC)."]}}